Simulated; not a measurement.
{"material": "P4₁2₁2 Ti₅Si₄(001) on P-4m2 AlGaAs₂(100) [zincblende (110)]", "family": "metals on semiconductors and insulators", "design": {"substrate": "AlGaAs2", "film": "Ti5Si4", "fit": 1}, "method": "One abrupt interface between two stoichiometric slabs in vacuum, at 0 K, with the film strained to the substrate. Indices are on the axes of each space group's standard setting. Each crystal was relaxed beforehand in r²SCAN+rVV10 in VASP. The learned potential PET-MAD ranked its faces and endings, and with D3 chose the arrangement, and but for magnetic metals and some other magnets set the film's thinning and inner displacements and each slab's far face, which DFT holds as they are. r²SCAN+rVV10 in our DFT code (PAW, 480 eV, dipole correction) relaxed up to 6 Å on each side of the interface, and the same atoms of each slab alone, for up to three pairs of endings. The values are those of the pair with the highest work of separation less the cost of its two cuts, which is the potential's less what the bare slabs gain in DFT. Band edges are those of the unstrained bulk crystals in HSE06, plus any spin–orbit shift from r²SCAN in VASP, lined up by the atoms' potentials in each slab's middle, and followed to the interface along any field there.", "check_against_measurements": {"summary": "The barriers were compared with published measurements on 249 pairs, whatever face was measured and with a pair's two barriers related by its measured gap, and were 0.45 eV off for electrons and 0.53 for holes (root mean square), with the largest misses on wide gaps. Their differences between two substrates under one metal beat predicting none, though for electrons only narrowly without the gaps of over 5 eV, but those between two metals on one substrate didn't: they were 0.44 eV off against 0.38, though 70% of those measured at 0.2 eV or more had the right sign. The works were compared with those of 62 pairs, mostly from liquid drops on ceramics or glass and then raised by 28% (the median by which the solid metals' calculated surface energies exceed their liquids' measured surface tensions), and were 0.76 J/m² too high on average, most of all on nitrides, SiC and diamond, and their differences were worse than predicting none (1.04 against 0.54 J/m²). The dipole is unchecked. Where two metals' barriers were calculated to differ by 0.65 eV or more, the measured difference was typically a third of that, so a ranking of metals is the calculation's, and may not hold in real contacts. The 25 electron barriers that were calculated at 0.6 eV or less, with 1.5 eV or more for holes, were 0.5 eV too low on average. About a fifth of the library was added after this comparison: most of its magnets, ordered alloys and semimetals, every crystal of over 24 atoms, and those with Pr, Nd or a noble gas. Eleven electron barriers with those metals, seven of them Cr's, were then 0.77 eV off, or 0.43 without Cr on BN, which was 2.2 eV too low. Three more were stopped unfinished.", "properties": {"electron barrier": {"bar": "missed, with an error in a change of substrate of 0.63 eV, against a bar of 0.40 and 1.31 for predicting no change", "least_change_taken_as_resolved": "0.65 eV"}, "hole barrier": {"bar": "missed, with an error in a change of substrate of 0.80 eV, against a bar of 0.40 and 1.71 for predicting no change", "least_change_taken_as_resolved": "0.8 eV"}}, "failed": {"a barrier's change between two metals on one substrate": "an error of 0.44 eV, against a bar of 0.40 and 0.38 for predicting no change", "work of separation": "an error in a change of 1.04 J/m², against a bar of 0.45 and 0.54 for predicting no change"}}, "known_limit": "Against measurements of liquid metals on crystals with a gap, this method's works of separation did worse than predicting no change. They are those of ideal, clean faces, and can be many times the measured ones, above all on diamond, SiC and nitrides.", "warnings": ["Under this face, AlGaAs₂'s ordered cell has planes with unlike shares of Ga and Al, where a random alloy's are alike. So its bare levels and the values belong to this ordering and ending, and needn't be the alloy's.", "AlGaAs₂ is a small ordered cell, which stands for a crystal whose mixed atoms are usually disordered. Its gap and band edges may differ from a random one's by a few tenths of an eV.", "Only those faces of Ti₅Si₄ that have small cells were tried, so it may have one of lower energy.", "Nothing tests how far the two crystals would react in time, or whether this interface could be grown. Other faces, endings or oxygen contents can give very different values."], "caution": "Some of these results are doubtful; see the notes after them.", "substrate": {"formula": "AlGaAs2", "space_group": "P-4m2", "lattice_lengths_A": [3.996, 3.996, 5.672], "face": "(100)", "cells_in_the_ending": 1, "outer_planes_before_relaxing": "AlAs, GaAs at 2.0 Å", "on_the_relaxed_bare_face": "each element's outermost atom lies at a depth of 0.0 Å for As, 0.7 Å for Al and 2.1 Å for Ga", "hse06_gap_eV": 1.75, "r2scan_rvv10_gap_without_spin_orbit_coupling_eV": 1.46, "spin_orbit_coupling_included": true, "bare_ionisation_energy_eV": 5.41, "bare_electron_affinity_eV": 3.66}, "film": {"formula": "Ti5Si4", "space_group": "P4_12_12", "lattice_lengths_A": [6.679, 6.679, 12.144], "face": "(001)", "cells_in_the_ending": 1, "outer_planes_before_relaxing": "Ti, Ti at 0.4 Å, Si₂ at 0.9 Å, Ti₂ at 1.5 Å", "on_the_relaxed_bare_face": "each element's outermost atom lies at a depth of 0.0 Å for Ti and 0.4 Å for Si", "note": "The lattice lengths are the unstrained crystal's, and the bare levels the strained film's.", "bare_work_function_eV": 3.61}, "fit": "3 cells of Ti₅Si₄(001) on 6 of AlGaAs₂(100), with [100] along [011], in 136.0 Å² and 252 atoms; the film is strained by +3.9% and −2.2% in the plane and −0.3% along its normal", "values": {"electron_barrier_eV": 0.74, "hole_barrier_eV": 1.01, "work_of_separation_J_per_m2": 1.73, "shortest_distance_across_A": 2.36, "interface_dipole_eV": -0.79}, "standard_errors": {"work_of_separation_J_per_m2": 0.01, "electron_barrier_eV": 0.06, "hole_barrier_eV": 0.06, "interface_dipole_eV": 0.11}, "definitions": {"electron_barrier_eV": "The substrate's conduction edge less the Fermi level.", "hole_barrier_eV": "The Fermi level less the substrate's valence edge.", "work_of_separation_J_per_m2": "The energy to part the interface into two relaxed slabs, with the film still strained.", "shortest_distance_across_A": "The shortest distance between an atom of the substrate and one of the film.", "interface_dipole_eV": "How far joining raises the film's levels against the substrate's, from where a common vacuum level puts them.", "standard_errors": "Rough allowances for tied endings, a field in a slab, charge in r²SCAN's bands or a semimetal's gap on the k-mesh. They aren't statistical, and leave out the method's own error."}, "search": ["the learned potential PET-MAD, with D3's dispersion, relaxed 96 placings of 6 pairs of endings, and has a work of separation of 1.86 J/m² for this one", "AlGaAs₂ ends, before relaxing and in one cell of its face, in AlAs, GaAs at 2.0 Å", "Ti₅Si₄ ends, before relaxing and in one cell of its face, in Ti, Ti at 0.4 Å, Si₂ at 0.9 Å, Ti₂ at 1.5 Å", "AlGaAs₂'s indices are on its ordered cell's axes, and its (100) is the (110) face of its parent zincblende", "Ti₅Si₄ is chiral, and the search may have laid it in either hand"], "other_endings": ["in the same DFT with AlGaAs₂ ending in GaAs, AlAs at 2.0 Å, which ranks 0.02 J/m² behind: electron barrier 0.85 eV, hole barrier 0.90 eV, dipole −1.01 eV and work of separation 1.72 J/m², with a bare ionisation energy of 5.52 eV for AlGaAs₂ and Ti–As nearest across (its joined cell's furthest atom, of Ga, moved 1.85 Å; less sure, for a rearranged joined cell and the start of a reaction or of mixing)", "in the same DFT with Ti₅Si₄ ending in Si, Ti at 0.4 Å, Ti at 0.8 Å, Ti at 1.2 Å (the cut goes through a plane of Si₂, and leaves it partly filled, with Si), which ranks 0.17 J/m² behind: electron barrier 0.63 eV, hole barrier 1.12 eV, dipole −0.26 eV and work of separation 1.68 J/m², with a bare work function of 4.03 eV for Ti₅Si₄ and Ti–As nearest across (its joined cell's furthest atom, of As, moved 1.31 Å; less sure, for a rearranged joined cell)", "another pair of endings ties with the first, in this ranking or in the potential's alone, so its values could have come first"], "bonding": "shortest distance across 2.36 Å (Ti–As, the film's atom first); contacts within 1.17 times their covalent radii and 0.7 Å of both atoms' shortest: Ti–As 11.0 per nm² at 2.36–3.26 Å, Si–As 2.9 per nm² at 2.48–2.65 Å, Si–Al 3.7 per nm² at 2.51–2.69 Å, Ti–Al 9.6 per nm² at 2.56–3.14 Å", "structure": {"cell_A": [[3.996, 5.672, 0.0], [-15.984, 11.344, 0.0], [0.0, 0.0, 48.0]], "symbols": "Ga As Al As Ga As Al As Ga As Al As Ga As Al As Ga As Al As Ga As Al As Ga As Al As Ga As Al As Ga As Al As Ga As Al As Ga As Al As Ga As Al As Ga As Al As Ga As Al As Ga As Al As Ga As Al As Ga As Al As Ga As Al As Ga As Al As Ga As Al As Ga As Al As Ga As Al As Ga As Al As Ga As Al As Ga As Al As Ga As Al As Ga As Al As Ga As Al As Ga As Al As Ga As Al As Ga As Al As Ga As Al As Ga As Al As Ga As Al As Ga As Al As Ga As Al As Ti Si Si Ti Ti Si Si Ti Ti Ti Si Si Ti Ti Si Si Ti Ti Ti Si Si Ti Ti Si Si Ti Ti Ti Si Si Ti Ti Si Si Ti Ti Ti Si Si Ti Ti Si Si Ti Ti Ti Si Si Ti Ti Si Si Ti Ti Ti Si Si Ti Ti Si Si Ti Ti Ti Si Si Ti Ti Si Si Ti Ti Ti Si Si Ti Ti Si Si Ti Ti Ti Si Si Ti Ti Si Si Ti Ti Ti Si Si Ti Ti Si Si Ti Ti Ti Si Si Ti Ti Si Si Ti Ti", "substrate_atoms": 144, "positions_from_the_learned_potential_A": [[-11.99, 10.93, 7.26], [-9.99, 15.43, 6.57], [-9.99, 14.19, 8.7], [-11.99, 12.78, 8.82], [-11.98, 11.33, 10.82], [-9.99, 15.56, 10.77], [-9.99, 14.18, 12.8], [-11.99, 12.76, 12.8], [-11.99, 11.34, 14.79], [-9.99, 15.59, 14.79], [-9.99, 14.18, 16.79], [-11.99, 12.76, 16.79], [-11.99, 11.34, 18.79], [-9.99, 15.59, 18.79], [-9.99, 14.18, 20.79], [-11.99, 12.76, 20.79], [-11.99, 11.34, 22.79], [-9.99, 15.59, 22.79], [-9.98, 14.16, 24.73], [-11.96, 12.74, 24.81], [-11.96, 11.36, 26.84], [-13.95, 9.93, 26.7], [-10.0, 14.15, 28.63], [-11.86, 12.7, 28.93], [-4.0, 10.93, 7.26], [-6.0, 9.75, 6.57], [-5.99, 8.52, 8.7], [-7.99, 7.1, 8.82], [-3.99, 11.33, 10.82], [-5.99, 9.89, 10.77], [-5.99, 8.51, 12.8], [-7.99, 7.09, 12.8], [-7.99, 5.67, 14.79], [-5.99, 9.92, 14.79], [-5.99, 8.51, 16.79], [-7.99, 7.09, 16.79], [-7.99, 5.67, 18.79], [-5.99, 9.92, 18.79], [-5.99, 8.51, 20.79], [-7.99, 7.09, 20.79], [-7.99, 5.67, 22.79], [-5.99, 9.92, 22.79], [-5.98, 8.48, 24.76], [-7.97, 7.05, 24.81], [-4.06, 11.27, 26.79], [-6.02, 9.82, 26.78], [-6.24, 8.71, 29.01], [-7.91, 6.84, 28.91], [-7.99, 10.93, 7.26], [-9.99, 9.75, 6.57], [-9.99, 8.52, 8.7], [-7.99, 12.78, 8.82], [-7.99, 11.33, 10.82], [-9.99, 9.89, 10.77], [-9.99, 8.51, 12.8], [-7.99, 12.76, 12.8], [-7.99, 11.34, 14.79], [-9.99, 9.92, 14.79], [-9.99, 8.51, 16.79], [-7.99, 12.76, 16.79], [-7.99, 11.34, 18.79], [-9.99, 9.92, 18.79], [-9.99, 8.51, 20.79], [-7.99, 12.76, 20.79], [-7.99, 11.34, 22.79], [-9.99, 9.92, 22.79], [-9.96, 8.48, 24.73], [-7.98, 12.8, 24.7], [-7.95, 11.24, 26.52], [-9.96, 9.91, 26.72], [-9.79, 8.41, 28.62], [-7.91, 12.53, 28.56], [-4.0, 5.25, 7.26], [-2.0, 9.75, 6.57], [-2.0, 8.52, 8.7], [-4.0, 7.1, 8.82], [-3.99, 5.65, 10.82], [-2.0, 9.89, 10.77], [-2.0, 8.51, 12.8], [-4.0, 7.09, 12.8], [-4.0, 5.67, 14.79], [-2.0, 9.92, 14.79], [-2.0, 8.51, 16.79], [-4.0, 7.09, 16.79], [-4.0, 5.67, 18.79], [-2.0, 9.92, 18.79], [-2.0, 8.51, 20.79], [-4.0, 7.09, 20.79], [-4.0, 5.67, 22.79], [-2.0, 9.92, 22.79], [-1.97, 8.61, 24.89], [-3.94, 7.16, 24.79], [-3.96, 5.89, 26.85], [-5.87, 4.33, 27.05], [-4.36, 3.17, 28.96], [-3.86, 7.69, 28.82], [-11.99, 16.6, 7.26], [1.99, 4.08, 6.57], [2.0, 2.85, 8.7], [-0.0, 1.43, 8.82], [-11.98, 17.0, 10.82], [2.0, 4.22, 10.77], [2.0, 2.84, 12.8], [-0.0, 1.42, 12.8], [0.0, 0.0, 14.79], [2.0, 4.25, 14.79], [2.0, 2.84, 16.79], [-0.0, 1.42, 16.79], [0.0, 0.0, 18.79], [2.0, 4.25, 18.79], [2.0, 2.84, 20.79], [-0.0, 1.42, 20.79], [0.0, 0.0, 22.79], [2.0, 4.25, 22.79], [-13.97, 14.09, 24.67], [-0.06, 1.48, 24.78], [-12.02, 16.93, 26.63], [1.93, 4.25, 26.54], [-13.92, 14.26, 28.5], [-15.29, 12.25, 28.8], [-0.0, 5.25, 7.26], [-2.0, 4.08, 6.57], [-2.0, 2.85, 8.7], [-0.0, 7.1, 8.82], [0.0, 5.65, 10.82], [-2.0, 4.22, 10.77], [-2.0, 2.84, 12.8], [-0.0, 7.09, 12.8], [-0.0, 5.67, 14.79], [-2.0, 4.25, 14.79], [-2.0, 2.84, 16.79], [-0.0, 7.09, 16.79], [-0.0, 5.67, 18.79], [-2.0, 4.25, 18.79], [-2.0, 2.84, 20.79], [-0.0, 7.09, 20.79], [-0.0, 5.67, 22.79], [-2.0, 4.25, 22.79], [-2.08, 2.9, 24.89], [-0.05, 7.11, 24.81], [-0.16, 5.52, 26.66], [-2.17, 4.17, 27.07], [-1.85, 3.74, 29.9], [0.04, 6.37, 28.94], [-12.31, 11.22, 41.33], [-14.88, 10.74, 41.43], [0.86, 4.18, 41.03], [-10.31, 14.13, 40.6], [0.98, 1.76, 40.54], [-12.61, 13.23, 39.9], [-1.42, 1.69, 39.82], [2.99, 4.66, 39.54], [-13.95, 10.92, 39.02], [-10.96, 11.5, 38.58], [-11.31, 14.39, 38.27], [0.15, 1.16, 38.11], [-13.58, 13.37, 37.54], [-8.95, 14.34, 37.47], [1.68, 4.36, 36.97], [-12.77, 11.14, 36.77], [-11.57, 16.24, 36.41], [-11.12, 13.16, 36.02], [-0.01, 2.53, 35.63], [-13.25, 14.42, 35.24], [-9.46, 15.22, 35.06], [1.91, 5.36, 34.56], [-13.38, 12.03, 34.51], [0.22, 0.55, 33.91], [-10.92, 11.97, 33.75], [-11.45, 14.74, 33.41], [1.54, 2.82, 32.94], [-1.42, 2.21, 32.65], [2.84, 5.14, 32.2], [-12.58, 12.52, 32.19], [-14.86, 11.67, 31.44], [0.46, 5.05, 31.3], [-10.09, 15.05, 31.02], [0.37, 2.63, 30.58], [-12.65, 14.55, 30.72], [2.5, 6.3, 29.91], [-1.66, 3.66, 41.33], [-4.23, 3.18, 41.43], [-4.47, 7.96, 41.03], [0.35, 6.56, 40.6], [-4.34, 5.54, 40.54], [-1.96, 5.66, 39.9], [-6.75, 5.47, 39.82], [-2.33, 8.44, 39.54], [-3.29, 3.36, 39.02], [-0.31, 3.93, 38.58], [-0.65, 6.83, 38.27], [-5.18, 4.94, 38.11], [-2.93, 5.81, 37.54], [1.71, 6.78, 37.47], [-3.65, 8.14, 36.97], [-2.12, 3.58, 36.77], [-0.91, 8.67, 36.41], [-0.46, 5.6, 36.02], [-5.34, 6.32, 35.63], [-2.59, 6.86, 35.24], [-2.79, 1.99, 35.07], [-3.42, 9.13, 34.53], [-2.73, 4.47, 34.5], [-5.12, 4.36, 33.89], [-0.28, 4.41, 33.76], [-0.78, 7.21, 33.43], [-3.76, 6.62, 32.93], [-6.8, 6.01, 32.61], [-2.44, 8.92, 32.18], [-1.91, 5.02, 32.17], [-4.17, 4.14, 31.44], [-4.79, 8.78, 31.33], [0.56, 7.53, 31.21], [-4.94, 6.32, 30.59], [-2.04, 7.0, 30.56], [-2.67, 10.06, 29.75], [-6.98, 7.44, 41.33], [-9.55, 6.96, 41.43], [-9.8, 11.74, 41.03], [-4.98, 10.34, 40.6], [-9.67, 9.32, 40.54], [-7.28, 9.45, 39.9], [-12.08, 9.26, 39.82], [-7.66, 12.22, 39.54], [-8.62, 7.14, 39.02], [-5.63, 7.72, 38.58], [-5.98, 10.61, 38.27], [-10.5, 8.72, 38.11], [-8.26, 9.59, 37.54], [-3.62, 10.56, 37.47], [-8.98, 11.92, 36.97], [-7.45, 7.36, 36.77], [-6.24, 12.46, 36.41], [-5.79, 9.38, 36.02], [-10.66, 10.1, 35.63], [-7.91, 10.62, 35.25], [-8.11, 5.76, 35.06], [-8.74, 12.92, 34.59], [-8.04, 8.24, 34.49], [-10.43, 8.11, 33.94], [-5.6, 8.17, 33.76], [-6.08, 10.94, 33.44], [-9.08, 10.36, 32.97], [-12.09, 9.82, 32.67], [-7.78, 12.61, 32.28], [-7.2, 8.76, 32.13], [-9.42, 7.8, 31.5], [-10.21, 12.53, 31.24], [-4.76, 11.17, 30.95], [-10.01, 10.11, 30.56], [-7.38, 10.8, 30.61], [-7.89, 14.1, 30.31]], "relaxed_positions_A": [[-11.99, 10.93, 7.26], [-9.99, 15.43, 6.57], [-9.99, 14.19, 8.7], [-11.99, 12.78, 8.82], [-11.98, 11.33, 10.82], [-9.99, 15.56, 10.77], [-9.99, 14.18, 12.8], [-11.99, 12.76, 12.8], [-11.99, 11.34, 14.79], [-9.99, 15.59, 14.79], [-9.99, 14.18, 16.79], [-11.99, 12.76, 16.79], [-11.99, 11.34, 18.79], [-9.99, 15.59, 18.79], [-9.99, 14.18, 20.79], [-11.99, 12.76, 20.79], [-11.99, 11.34, 22.79], [-9.99, 15.59, 22.79], [-9.98, 14.18, 24.76], [-11.96, 12.73, 24.8], [-11.98, 11.38, 26.86], [-13.97, 9.95, 26.73], [-10.04, 14.21, 28.71], [-11.91, 12.74, 28.93], [-4.0, 10.93, 7.26], [-6.0, 9.75, 6.57], [-5.99, 8.52, 8.7], [-7.99, 7.1, 8.82], [-3.99, 11.33, 10.82], [-5.99, 9.89, 10.77], [-5.99, 8.51, 12.8], [-7.99, 7.09, 12.8], [-7.99, 5.67, 14.79], [-5.99, 9.92, 14.79], [-5.99, 8.51, 16.79], [-7.99, 7.09, 16.79], [-7.99, 5.67, 18.79], [-5.99, 9.92, 18.79], [-5.99, 8.51, 20.79], [-7.99, 7.09, 20.79], [-7.99, 5.67, 22.79], [-5.99, 9.92, 22.79], [-5.98, 8.48, 24.76], [-7.97, 7.06, 24.78], [-4.03, 11.28, 26.77], [-6.01, 9.84, 26.76], [-6.24, 8.74, 28.99], [-7.86, 6.85, 28.87], [-7.99, 10.93, 7.26], [-9.99, 9.75, 6.57], [-9.99, 8.52, 8.7], [-7.99, 12.78, 8.82], [-7.99, 11.33, 10.82], [-9.99, 9.89, 10.77], [-9.99, 8.51, 12.8], [-7.99, 12.76, 12.8], [-7.99, 11.34, 14.79], [-9.99, 9.92, 14.79], [-9.99, 8.51, 16.79], [-7.99, 12.76, 16.79], [-7.99, 11.34, 18.79], [-9.99, 9.92, 18.79], [-9.99, 8.51, 20.79], [-7.99, 12.76, 20.79], [-7.99, 11.34, 22.79], [-9.99, 9.92, 22.79], [-9.96, 8.5, 24.75], [-7.98, 12.8, 24.7], [-7.96, 11.26, 26.55], [-9.97, 9.92, 26.72], [-9.71, 8.44, 28.64], [-7.89, 12.56, 28.59], [-4.0, 5.25, 7.26], [-2.0, 9.75, 6.57], [-2.0, 8.52, 8.7], [-4.0, 7.1, 8.82], [-3.99, 5.65, 10.82], [-2.0, 9.89, 10.77], [-2.0, 8.51, 12.8], [-4.0, 7.09, 12.8], [-4.0, 5.67, 14.79], [-2.0, 9.92, 14.79], [-2.0, 8.51, 16.79], [-4.0, 7.09, 16.79], [-4.0, 5.67, 18.79], [-2.0, 9.92, 18.79], [-2.0, 8.51, 20.79], [-4.0, 7.09, 20.79], [-4.0, 5.67, 22.79], [-2.0, 9.92, 22.79], [-1.96, 8.62, 24.9], [-3.94, 7.15, 24.78], [-3.95, 5.87, 26.85], [-5.87, 4.32, 27.03], [-4.33, 3.17, 29.04], [-3.84, 7.68, 28.86], [-11.99, 16.6, 7.26], [1.99, 4.08, 6.57], [2.0, 2.85, 8.7], [-0.0, 1.43, 8.82], [-11.98, 17.0, 10.82], [2.0, 4.22, 10.77], [2.0, 2.84, 12.8], [0.0, 1.42, 12.8], [0.0, 0.0, 14.79], [2.0, 4.25, 14.79], [2.0, 2.84, 16.79], [0.0, 1.42, 16.79], [0.0, 0.0, 18.79], [2.0, 4.25, 18.79], [2.0, 2.84, 20.79], [0.0, 1.42, 20.79], [0.0, 0.0, 22.79], [2.0, 4.25, 22.79], [-13.98, 14.08, 24.68], [-0.06, 1.46, 24.77], [-12.05, 16.96, 26.68], [1.91, 4.26, 26.53], [-14.02, 14.49, 28.63], [-15.21, 12.29, 28.82], [-0.0, 5.25, 7.26], [-2.0, 4.08, 6.57], [-2.0, 2.85, 8.7], [-0.0, 7.1, 8.82], [0.0, 5.65, 10.82], [-2.0, 4.22, 10.77], [-2.0, 2.84, 12.8], [0.0, 7.09, 12.8], [0.0, 5.67, 14.79], [-2.0, 4.25, 14.79], [-2.0, 2.84, 16.79], [0.0, 7.09, 16.79], [0.0, 5.67, 18.79], [-2.0, 4.25, 18.79], [-2.0, 2.84, 20.79], [0.0, 7.09, 20.79], [0.0, 5.67, 22.79], [-2.0, 4.25, 22.79], [-2.07, 2.91, 24.88], [-0.04, 7.11, 24.79], [-0.17, 5.53, 26.65], [-2.15, 4.15, 27.05], [-1.85, 3.75, 29.99], [0.12, 6.37, 28.94], [-12.32, 11.2, 41.38], [-14.89, 10.72, 41.48], [0.84, 4.16, 41.08], [-10.32, 14.1, 40.64], [0.97, 1.73, 40.58], [-12.63, 13.2, 39.94], [-1.43, 1.67, 39.86], [2.98, 4.63, 39.59], [-13.96, 10.9, 39.07], [-10.97, 11.47, 38.63], [-11.32, 14.37, 38.32], [0.14, 1.14, 38.16], [-13.6, 13.34, 37.59], [-8.96, 14.32, 37.52], [1.66, 4.34, 37.02], [-12.79, 11.11, 36.81], [-11.58, 16.21, 36.46], [-11.13, 13.14, 36.07], [-0.02, 2.51, 35.68], [-13.27, 14.4, 35.29], [-9.47, 15.19, 35.11], [1.9, 5.33, 34.59], [-13.38, 12.0, 34.56], [0.21, 0.53, 33.95], [-10.93, 11.95, 33.8], [-11.45, 14.73, 33.46], [1.54, 2.79, 32.95], [-1.45, 2.16, 32.67], [2.85, 5.09, 32.25], [-12.58, 12.49, 32.24], [-14.82, 11.62, 31.47], [0.47, 4.98, 31.27], [-10.07, 14.97, 31.12], [0.27, 2.56, 30.63], [-12.59, 14.52, 30.75], [2.57, 6.15, 29.91], [-1.67, 3.63, 41.38], [-4.24, 3.16, 41.48], [-4.48, 7.94, 41.08], [0.34, 6.54, 40.64], [-4.36, 5.51, 40.58], [-1.97, 5.64, 39.94], [-6.76, 5.45, 39.86], [-2.35, 8.41, 39.59], [-3.3, 3.33, 39.07], [-0.32, 3.91, 38.63], [-0.67, 6.81, 38.32], [-5.19, 4.92, 38.16], [-2.94, 5.78, 37.59], [1.7, 6.75, 37.52], [-3.66, 8.12, 37.02], [-2.13, 3.55, 36.81], [-0.93, 8.65, 36.46], [-0.48, 5.58, 36.07], [-5.35, 6.29, 35.68], [-2.61, 6.84, 35.28], [-2.8, 1.97, 35.11], [-3.43, 9.11, 34.55], [-2.72, 4.44, 34.52], [-5.13, 4.33, 33.95], [-0.29, 4.38, 33.79], [-0.79, 7.19, 33.47], [-3.75, 6.59, 32.96], [-6.81, 5.97, 32.64], [-2.45, 8.91, 32.22], [-1.9, 5.03, 32.2], [-4.16, 4.1, 31.51], [-4.81, 8.76, 31.36], [0.56, 7.47, 31.23], [-4.93, 6.28, 30.64], [-2.0, 7.02, 30.57], [-2.7, 10.04, 29.78], [-7.0, 7.42, 41.38], [-9.57, 6.94, 41.48], [-9.81, 11.72, 41.08], [-4.99, 10.32, 40.64], [-9.69, 9.29, 40.58], [-7.3, 9.42, 39.94], [-12.09, 9.23, 39.86], [-7.67, 12.19, 39.59], [-8.63, 7.12, 39.07], [-5.65, 7.69, 38.63], [-5.99, 10.59, 38.32], [-10.52, 8.7, 38.16], [-8.27, 9.56, 37.59], [-3.63, 10.53, 37.52], [-8.99, 11.9, 37.02], [-7.46, 7.33, 36.81], [-6.26, 12.43, 36.46], [-5.81, 9.36, 36.07], [-10.68, 10.07, 35.68], [-7.93, 10.61, 35.29], [-8.12, 5.74, 35.11], [-8.75, 12.89, 34.63], [-8.04, 8.22, 34.52], [-10.45, 8.09, 34.0], [-5.62, 8.15, 33.8], [-6.11, 10.94, 33.47], [-9.09, 10.34, 33.0], [-12.12, 9.79, 32.74], [-7.8, 12.66, 32.32], [-7.2, 8.74, 32.16], [-9.43, 7.78, 31.57], [-10.23, 12.46, 31.28], [-4.74, 11.17, 30.97], [-9.92, 10.1, 30.51], [-7.35, 10.83, 30.65], [-7.86, 14.15, 30.32]], "largest_force_eV_per_A": 0.044}, "notes_on_the_results": {"warnings": ["The joined cell has rearranged, moving an atom of Al in AlGaAs₂ by 1.7 Å, and another search could end elsewhere.", "The crystals have begun to react or mix, and the values include that. These atoms have lost at least half of their shortest bonds to their own crystal, and are bonded to the other: 1 Al of AlGaAs₂ (from As to Si)."]}, "run_times": ["structure search with the learned potential PET-MAD and D3 (252 atoms): 709 s on 16 vCPUs (Intel Xeon).", "r²SCAN+rVV10 potentials and edges of a bulk crystal in our DFT code (4 atoms): 7 s on 16 vCPUs (Intel Xeon).", "HSE06 band edges of a bulk crystal in our DFT code (4 atoms): 9 s on 16 vCPUs (AMD EPYC).", "r²SCAN+rVV10 relaxation of a slab in our DFT code, 7 runs (108 to 252 atoms): 89 to 1,347 s each on 16 vCPUs (Intel Xeon).", "r²SCAN+rVV10 single point of a slab in our DFT code, 3 runs (252 atoms): 330 to 588 s each on 60 vCPUs (AMD EPYC, Intel Xeon).", "r²SCAN+rVV10 single point of a slab in our DFT code, 4 runs (108 to 144 atoms): 77 to 441 s each on 16 vCPUs (Intel Xeon)."]}